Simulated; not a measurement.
{"title": "Ordered monolayers of R–COOH (R = 11-aminoundecyl) on bare Ni(111)", "method": "Plane-wave PAW DFT in VASP 6.6.1, at 0 K with no vibrations. rev-vdW-DF2 relaxed the structures, and r²SCAN+rVV10, optB88-vdW and BEEF-vdW are single points on those. The three vdW-DFs use VASP's recommended PAW datasets at 500 eV, and r²SCAN+rVV10 harder ones at 600 eV. The single points have real-space projectors, a dipole correction and on a metal a finer mesh of k-points than the relaxations. Smearing is Gaussian, of 0.15 eV on a metal and otherwise 0.03, and energies are extrapolated to none. At each density, rigid molecules with extended chains were packed from random starts, the learned potential PET-MAD-S with D3 relaxed and varied the best of those, and DFT relaxed the lowest few. The free molecule is the lowest of up to four conformers, with its chain extended. The face is a ferromagnet, with collinear spins.", "known_errors": "This kind of calculation missed our marks against measured monolayers, each of which was compared at its measured density, or else at the one with the lowest energy per molecule. For 33 layers the change of work function was off by 0.5 to 0.6 eV (69 to 87%, by the functional), mostly too negative, which is about as poor as guessing one value. Only 8 of those were measured from a clean face, and there rev-vdW-DF2 was off by 0.4 eV (56%). The tilts of 22 were off by 23° (109%), mostly too large. The thicknesses of 13 were off by 18%, and the densities of 18 by 19%, both mostly too small. The energies are unchecked. A second, harder search of 55 random layers found a packing over 0.1 eV lower for 3 of them, by up to 0.3 eV (16%). It moved their changes of work function, which depend strongly on the packing, by about 0.14 eV (12%) on average, and by up to 1.6 eV. Finer k-points moved 16 layers' energies by at most 0.02 eV (0.3% on average). The layer is a perfect crystal with at most three molecules in its cell, on a flat face. So small a cell can space the heads unevenly, which overstates a layer's crowding. A real layer has disordered chains, domains and pinholes, and may rebuild the face, as thiolates do on Cu, Ag and Au by binding adatoms. The search started from the stated form of the head, with acidic protons free to move, so another form may be lower. No barrier to forming the layer, or to its falling apart, was calculated. The energies leave out the entropy that a gas loses on binding, and any solvent, so they don't by themselves say which density forms. ", "face": {"name": "bare Ni(111)", "made": "The slab was cut from the bulk crystal, with 4 atomic layers. The lowest 2 are held at the bulk's places. It keeps the lattice constants of r²SCAN+rVV10, and was relaxed again in each layer's own cell."}, "molecule": {"formula": "C₁₂H₂₅NO₂", "smiles": "OC(=O)CCCCCCCCCCCN", "R": "11-aminoundecyl"}, "equation": "R–COOH → RCOO* + ½ H₂", "notation": "* marks what is on the face, and a negative energy is downhill from the clean face and the gas. A tilt is from the face's normal, and the thickness runs from the clean face's highest atom to each molecule's highest, both other than H, and is averaged over the cell's molecules. The change of work function is that of the vacuum level over the face, against that under the slab. The change of moment is the whole cell's spin less the clean slab's, and is uncertain by about 0.2 μB, a third of a thiolate's.", "layers": [{"molecules_per_nm²": 5.5, "area_per_molecule_Å²": 18.2, "molecules_in_the_cell": 2, "k_points": "5×10, and 4×7 in r²SCAN+rVV10", "energy_of_the_equation_per_molecule_eV": {"rev-vdW-DF2": -1.78, "r²SCAN+rVV10": -2.15, "optB88-vdW": -2.33, "BEEF-vdW": -1.23}, "energy_per_area_in_rev-vdW-DF2_eV_per_nm²": -9.8, "change_of_work_function_eV": {"rev-vdW-DF2": -2.31, "r²SCAN+rVV10": -2.17, "optB88-vdW": -2.24, "BEEF-vdW": -2.07}, "change_of_moment_per_molecule_μB": {"rev-vdW-DF2": 0.2, "r²SCAN+rVV10": 0.0, "optB88-vdW": 0.1, "BEEF-vdW": 0.2}, "work_function_of_the_clean_slab_eV": {"rev-vdW-DF2": 5.37, "r²SCAN+rVV10": 5.02, "optB88-vdW": 5.39, "BEEF-vdW": 5.28}, "tilt_of_each_tail_degrees": [21, 23], "thickness_Å": 16.7, "gauche_bonds_within_the_cell's_tails": 0, "each_molecule's_bonds_to_the_face_Å": ["O–Ni 1.93, O–Ni 1.96", "O–Ni 1.95, O–Ni 1.95"], "packings_relaxed_with_the_potential": 80, "DFT's_other_packings_above_it_eV_per_molecule": [0.02, 0.03]}, {"molecules_per_nm²": 4.81, "area_per_molecule_Å²": 20.8, "molecules_in_the_cell": 1, "k_points": "8×10, and 6×7 in r²SCAN+rVV10", "energy_of_the_equation_per_molecule_eV": {"rev-vdW-DF2": -1.85, "r²SCAN+rVV10": -2.17, "optB88-vdW": -2.38, "BEEF-vdW": -1.4}, "energy_per_area_in_rev-vdW-DF2_eV_per_nm²": -8.9, "change_of_work_function_eV": {"rev-vdW-DF2": -2.42, "r²SCAN+rVV10": -2.3, "optB88-vdW": -2.36, "BEEF-vdW": -2.18}, "change_of_moment_per_molecule_μB": {"rev-vdW-DF2": 0.2, "r²SCAN+rVV10": 0.0, "optB88-vdW": 0.2, "BEEF-vdW": 0.2}, "work_function_of_the_clean_slab_eV": {"rev-vdW-DF2": 5.36, "r²SCAN+rVV10": 5.02, "optB88-vdW": 5.39, "BEEF-vdW": 5.28}, "tilt_of_each_tail_degrees": [33], "thickness_Å": 15.3, "gauche_bonds_within_the_cell's_tails": 0, "each_molecule's_bonds_to_the_face_Å": ["O–Ni 1.93, O–Ni 1.95"], "packings_relaxed_with_the_potential": 76, "DFT's_other_packings_above_it_eV_per_molecule": [0.09, 0.1]}, {"molecules_per_nm²": 3.85, "area_per_molecule_Å²": 26.0, "molecules_in_the_cell": 1, "k_points": "7×10, and 5×8 in r²SCAN+rVV10", "energy_of_the_equation_per_molecule_eV": {"rev-vdW-DF2": -1.83, "r²SCAN+rVV10": -2.17, "optB88-vdW": -2.33, "BEEF-vdW": -1.41}, "energy_per_area_in_rev-vdW-DF2_eV_per_nm²": -7.0, "change_of_work_function_eV": {"rev-vdW-DF2": -1.96, "r²SCAN+rVV10": -1.87, "optB88-vdW": -1.91, "BEEF-vdW": -1.77}, "change_of_moment_per_molecule_μB": {"rev-vdW-DF2": 0.1, "r²SCAN+rVV10": 0.2, "optB88-vdW": 0.1, "BEEF-vdW": 0.1}, "work_function_of_the_clean_slab_eV": {"rev-vdW-DF2": 5.37, "r²SCAN+rVV10": 5.0, "optB88-vdW": 5.39, "BEEF-vdW": 5.28}, "tilt_of_each_tail_degrees": [47], "thickness_Å": 12.8, "gauche_bonds_within_the_cell's_tails": 0, "each_molecule's_bonds_to_the_face_Å": ["O–Ni 1.94, O–Ni 1.94"], "packings_relaxed_with_the_potential": 77, "DFT's_other_packings_above_it_eV_per_molecule": [0.04, 0.16]}], "between_the_densities": {"molecules_per_nm²_with_the_lowest_energy_per_molecule": {"rev-vdW-DF2": 4.81, "r²SCAN+rVV10": 4.81, "optB88-vdW": 4.81, "BEEF-vdW": 3.85}, "one_density_is_within_0.05_eV_of_the_lowest_in_every_method": true, "energy_of_each_added_molecule_eV": {"from 3.85 to 4.81 per nm²": {"rev-vdW-DF2": -1.9, "r²SCAN+rVV10": -2.2, "optB88-vdW": -2.6, "BEEF-vdW": -1.4}, "from 4.81 to 5.50 per nm²": {"rev-vdW-DF2": -1.3, "r²SCAN+rVV10": -2.0, "optB88-vdW": -2.0, "BEEF-vdW": 0.0}}, "note": "An added molecule's energy is a small difference between two layers, which magnifies their errors several times."}, "structure_of_one_layer": {"molecules_per_nm²": 4.81, "cell_Å": [[-4.901, 0.0, 0.0], [0.0, -4.244, 0.0], [0.0, 0.0, 42.0]], "atoms_Å": ["Ni -2.45 -2.83 1.00 held", "Ni -1.23 -3.54 3.00 held", "Ni -4.89 0.01 5.03", "Ni -3.64 -0.71 7.10", "Ni 0.00 -2.83 1.00 held", "Ni -3.68 -3.54 3.00 held", "Ni -2.46 -0.01 5.00", "Ni -1.22 -0.71 6.95", "Ni -1.23 -0.71 1.00 held", "Ni 0.00 -1.41 3.00 held", "Ni -3.69 -2.11 5.05", "Ni -2.44 -2.83 6.96", "Ni -3.68 -0.71 1.00 held", "Ni -2.45 -1.41 3.00 held", "Ni -1.22 -2.13 5.01", "Ni -4.92 -2.83 7.14", "O -3.55 -0.53 9.02", "C -4.35 0.25 9.63", "O -5.06 1.16 9.07", "C -4.51 0.05 11.12", "C -3.23 -0.39 11.83", "C -3.47 -0.82 13.28", "C -2.19 -1.24 14.00", "C -2.43 -1.76 15.42", "C -1.15 -2.16 16.14", "C -1.38 -2.71 17.55", "C -0.09 -3.10 18.27", "C -0.31 -3.67 19.67", "C 0.99 -4.06 20.36", "C 0.77 -4.63 21.76", "N 2.05 -5.11 22.32", "H -5.28 -0.74 11.22", "H -4.94 0.96 11.57", "H -2.78 -1.22 11.26", "H -2.50 0.44 11.81", "H -3.96 -0.00 13.84", "H -4.19 -1.67 13.29", "H -1.68 -2.03 13.41", "H -1.49 -0.38 14.03", "H -2.96 -0.99 16.01", "H -3.11 -2.63 15.38", "H -0.47 -1.28 16.21", "H -0.60 -2.91 15.54", "H -1.93 -1.96 18.15", "H -2.05 -3.60 17.49", "H 0.46 -3.84 17.65", "H 0.57 -2.21 18.33", "H -0.85 -2.92 20.28", "H -0.98 -4.55 19.61", "H 1.66 -3.18 20.43", "H 1.52 -4.82 19.76", "H 0.28 -3.85 22.39", "H 0.08 -5.49 21.71", "H 2.72 -4.33 22.36", "H 1.92 -5.43 23.29"]}, "run_times": ["rev-vdW-DF2 relaxation of a molecule in VASP, with the learned potential PET-MAD-S choosing the steps, 4 runs (40 atoms): 413 to 710 s each on 32 vCPUs (AMD EPYC).", "single points of a molecule in VASP, in rev-vdW-DF2, optB88-vdW, BEEF-vdW (40 atoms): 403 s on 32 vCPUs (AMD EPYC).", "single points of a molecule in VASP, in r²SCAN+rVV10 (40 atoms): 437 s on 32 vCPUs (AMD EPYC).", "rev-vdW-DF2 relaxation of a molecule in VASP, with the learned potential PET-MAD-S choosing the steps (2 atoms): 160 s on 8 vCPUs (AMD EPYC).", "single points of a molecule in VASP, in rev-vdW-DF2, optB88-vdW, BEEF-vdW (2 atoms): 206 s on 8 vCPUs (AMD EPYC).", "single points of a molecule in VASP, in r²SCAN+rVV10 (2 atoms): 183 s on 8 vCPUs (AMD EPYC).", "search over packings with the learned potential PET-MAD-S and D3 (106 atoms): 478 s on 32 vCPUs (AMD EPYC).", "rev-vdW-DF2 relaxation in VASP, with the learned potential PET-MAD-S choosing the steps, 9 runs (55 to 106 atoms): 4,311 to 32,729 s each on 32 vCPUs (AMD EPYC, Intel Xeon).", "rev-vdW-DF2 relaxation in VASP, with the learned potential PET-MAD-S choosing the steps, 7 runs (16 to 28 atoms): 1,528 to 5,487 s each on 16 vCPUs (AMD EPYC, Intel Xeon).", "single points in VASP, in rev-vdW-DF2, optB88-vdW, BEEF-vdW, with spin, 8 runs (16 to 106 atoms): 2,346 to 12,006 s each on 32 vCPUs (AMD EPYC, Intel Xeon).", "single points in VASP, in r²SCAN+rVV10, with spin, 6 runs (16 to 106 atoms): 3,014 to 14,520 s each on 32 vCPUs (AMD EPYC, Intel Xeon).", "search over packings with the learned potential PET-MAD-S and D3, 2 runs (55 to 59 atoms): 348 to 464 s each on 16 vCPUs (AMD EPYC)."]}